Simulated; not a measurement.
{"formula": "Zr6VTe2", "space_group": "P-62m", "property": "magnetic ground state among collinear orders", "method": {"name": "r²SCAN", "program": "dft", "known_error": "On metals of V to Ni other than oxides and halides in our tests, it told rightly whether a magnet has a net moment or is an antiferromagnet in 82 of 96, made strong magnets' net moments 14% too large on average, and gave moments to 13 of 22 that have no magnetic order. Its competing phases and elements may have used any of our builds. Put on one zero, their energies agreed within 0.13 meV per atom in nine of ten, but about one magnetic run in fifty ended in another state."}, "notes": ["The moments are spins alone, and a site's is that within a sphere whose radius is about 0.4 of its atom's shortest bond.", "The values with spin–orbit coupling rest on a further run, with no atom moved and the spins started along c. All the others leave it out.", "Plain r²SCAN's moments in the antiferromagnetic metals that we tested were about right where the measured ones are large, but 1 to 2 μB too high where those are about 2 μB or less. Plain r²SCAN also gives moments, small or large, to many metals that have no magnetic order."], "caution": "Some of these results are doubtful; see the notes after them.", "values": {"magnetic_order": "antiferromagnetic", "kind_of_order_is_decided_in_this_method": true, "net_moment_μB_per_formula_unit": 0.0, "site_moments_μB": {"V": [1.47, -1.47]}, "with_spin_orbit": {"sizes_of_spin_moments_μB": {"V": 1.45}}, "without_it_on_the_same_k_points": {"sizes_of_spin_moments_μB": {"V": 1.46}}, "list_of_orders": [{"order": "the ground state's order (spins opposed in all of the V–V pairs at 3.71 Å and none at 7.80 Å)", "energy_meV_per_magnetic_atom": -55}, {"order": "spins opposed in all of the V–V pairs at 3.71 Å and 1/3 at 7.80 Å", "energy_meV_per_magnetic_atom": -34}, {"order": "spins opposed in all of the V–V pairs at 3.71 Å and 2/3 at 7.80 Å (1.1 μB on V)", "energy_meV_per_magnetic_atom": -24}, {"order": "spins opposed in half of the V–V pairs at 3.71 Å and none at 7.80 Å (0.6 μB on V)", "energy_meV_per_magnetic_atom": -4.1}, {"order": "no moments", "energy_meV_per_magnetic_atom": 0}]}, "structure": {"cell": {"a": 7.776, "c": 3.755}, "sites": [["Zr", "3f", 0.4081, 0, 0], ["Zr", "3g", 0.7554, 0, 0.5], ["V", "1a", 0, 0, 0], ["Te", "2d", "1/3", "2/3", 0.5]], "relaxed_in": "r²SCAN", "starting_structure": "a guess, made by putting other elements into another crystal's structure, and relaxing or resizing it with learned potentials"}, "ground_state": {"method": "r²SCAN", "program": "dft", "energy_above_hull_meV_per_atom": 15}, "notes_on_the_results": {"notes": ["By their coarse meshes of k-points, the list's energies can be several meV off.", "Spins are opposed in all of the V–V pairs at 3.75 Å. The spins form alternating (001) layers, 3.8 Å apart. Only some starts reach its moments, and DFT often gives such a metal moments that the real one lacks, so this one's may not be real.", "This is the lowest state found from nine collinear starts. The list's distances and energies, per V, are from rougher runs with fewer k-points, on the structure to which parallel spins first relaxed. With the two compared states relaxed and with the full k-points, this state lies 47 meV per V below parallel spins. The list leaves out further states, from +15.8 up.", "Parallel spins gain 13.0 meV per V over the state without moments, to which they first led, when they are relaxed from the opposed order's symmetrised structure and larger moments. That shifts atoms by up to 0.04 Å, and the gain includes any tilts or other moves that come with it. The comparison of the orders is with that state."]}}